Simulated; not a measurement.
{"series": "Wet etching by HF with H₃O⁺, with 3 further water molecules: SiF₃ bound to a bridging C", "what_changes": "the group that leaves", "about": "These values are gathered from the members' own records, and the series may have further members that aren't given here. A pair of members is compared in the methods that have both. The methods disagree on it if two put it in opposite orders, each by more than any stated margin, and it's otherwise too close to tell if one is within that margin. Signs are counted likewise. A percentage is null where the mean size is within the margin. Agreement between methods doesn't show that they're right.", "quantities": [{"quantity": "the free-energy barrier at 25 °C, in kJ/mol, as the largest rise from the separate reactants, their complex or an intermediate", "methods_and_checks": ["Each cluster is a free molecule, whose name gives the bond that breaks after a dash, or as atoms 1 and 2 of its SMILES, and one step's rate isn't a film's etch rate. The functionals' values are def2-TZVPD single points by PySCF 2.15.1, in SMD water unless another continuum is named, on B3LYP-D4's structures, which a learned potential proposed, and with B3LYP-D4's vibrations. Any CCSD(T) is Psi4 1.11's DLPNO, with MP2's correction to the basis limit and ωB97M-V's solvation. The separate reactants are the cluster alone, and the etchant with its waters, each at 1 mol/L but for water, which is pure. Every method's barrier is along the path whose top is the lowest found by ωB97M-V, though it may start from a minimum beside that path, and every method's highest free energy is on that same path, which needn't be the lowest by the other methods. These calculations missed their check against measurements. ωB97M-V's barriers are 13 kJ/mol (17%) off on average for molecules in water, and order 49 of 53 clearly different pairs rightly, but its differences are about as far off as the measured ones are large. Against films' etch rates it's 27 kJ/mol (30%) off for Si, Ge and their compounds, and 44 (54%) too low for metals' oxides. It orders only 24 of 35 clear pairs of films rightly, and wrongly makes nitride faster than silica in dilute HF, and Ge slower than Si in H₂O₂.", "The etchant's parts start together, and the cost of bringing them together from a dilute bath is left out."], "members": [{"member": "SiF₃–CH₃", "note": "Associative. Its zero leaves out the coming together of HF and H₃O⁺ from a dilute bath, whose free energy is +21 kJ/mol by ωB97M-V at 1 mol/L, from three waters round each.", "ωB97M-V": 151.5, "PBE0-D3(BJ)": 152.6, "r²SCAN-D4": 139.1, "LC-ωPBE-D3(BJ)": 155.3, "CCSD(T)": 158.2, "ωB97M-V in C-PCM": 165.1}, {"member": "SiF₃–CH₂SiH₃", "note": "Associative. Its zero leaves out the coming together of HF and H₃O⁺ from a dilute bath, whose free energy is +21 kJ/mol by ωB97M-V at 1 mol/L, from three waters round each.", "ωB97M-V": 150.2, "PBE0-D3(BJ)": 152.4, "r²SCAN-D4": 139.3, "LC-ωPBE-D3(BJ)": 153.6, "ωB97M-V in C-PCM": 165.9}], "agreement": {"margin": 4.0, "all methods": {"on_each_member's_sign": {"agree": 2, "disagree": 0}, "on_each_pair's_order": {"agree": 0, "disagree": 0, "too_close_to_tell": 1}}, "PBE0-D3(BJ) against ωB97M-V": {"on_each_member's_sign": {"agree": 2, "disagree": 0}, "on_each_pair's_order": {"agree": 0, "disagree": 0, "too_close_to_tell": 1}, "mean_difference": 1.65, "mean_absolute_difference_as_percent_of_the_mean_size": 1.1, "mean_absolute_difference_in_changes_between_members_as_percent_of_their_mean_size": null}, "r²SCAN-D4 against ωB97M-V": {"on_each_member's_sign": {"agree": 2, "disagree": 0}, "on_each_pair's_order": {"agree": 0, "disagree": 0, "too_close_to_tell": 1}, "mean_difference": -11.6, "mean_absolute_difference_as_percent_of_the_mean_size": 7.7, "mean_absolute_difference_in_changes_between_members_as_percent_of_their_mean_size": null}, "LC-ωPBE-D3(BJ) against ωB97M-V": {"on_each_member's_sign": {"agree": 2, "disagree": 0}, "on_each_pair's_order": {"agree": 0, "disagree": 0, "too_close_to_tell": 1}, "mean_difference": 3.6, "mean_absolute_difference_as_percent_of_the_mean_size": 2.4, "mean_absolute_difference_in_changes_between_members_as_percent_of_their_mean_size": null}, "ωB97M-V in C-PCM against ωB97M-V": {"on_each_member's_sign": {"agree": 2, "disagree": 0}, "on_each_pair's_order": {"agree": 0, "disagree": 0, "too_close_to_tell": 1}, "mean_difference": 14.7, "mean_absolute_difference_as_percent_of_the_mean_size": 9.7, "mean_absolute_difference_in_changes_between_members_as_percent_of_their_mean_size": null}}}, {"quantity": "the path's highest free energy above the separate reactants at 25 °C, in kJ/mol", "methods_and_checks": ["Each cluster is a free molecule, whose name gives the bond that breaks after a dash, or as atoms 1 and 2 of its SMILES, and one step's rate isn't a film's etch rate. The functionals' values are def2-TZVPD single points by PySCF 2.15.1, in SMD water unless another continuum is named, on B3LYP-D4's structures, which a learned potential proposed, and with B3LYP-D4's vibrations. Any CCSD(T) is Psi4 1.11's DLPNO, with MP2's correction to the basis limit and ωB97M-V's solvation. The separate reactants are the cluster alone, and the etchant with its waters, each at 1 mol/L but for water, which is pure. Every method's barrier is along the path whose top is the lowest found by ωB97M-V, though it may start from a minimum beside that path, and every method's highest free energy is on that same path, which needn't be the lowest by the other methods. These calculations missed their check against measurements. ωB97M-V's barriers are 13 kJ/mol (17%) off on average for molecules in water, and order 49 of 53 clearly different pairs rightly, but its differences are about as far off as the measured ones are large. Against films' etch rates it's 27 kJ/mol (30%) off for Si, Ge and their compounds, and 44 (54%) too low for metals' oxides. It orders only 24 of 35 clear pairs of films rightly, and wrongly makes nitride faster than silica in dilute HF, and Ge slower than Si in H₂O₂.", "The etchant's parts start together, and the cost of bringing them together from a dilute bath is left out."], "members": [{"member": "SiF₃–CH₃", "ωB97M-V": 151.5, "PBE0-D3(BJ)": 152.6, "r²SCAN-D4": 139.1, "LC-ωPBE-D3(BJ)": 155.3, "CCSD(T)": 158.2, "ωB97M-V in C-PCM": 165.1}, {"member": "SiF₃–CH₂SiH₃", "ωB97M-V": 150.2, "PBE0-D3(BJ)": 152.4, "r²SCAN-D4": 139.3, "LC-ωPBE-D3(BJ)": 153.6, "ωB97M-V in C-PCM": 165.9}], "agreement": {"margin": 4.0, "all methods": {"on_each_member's_sign": {"agree": 2, "disagree": 0}, "on_each_pair's_order": {"agree": 0, "disagree": 0, "too_close_to_tell": 1}}, "PBE0-D3(BJ) against ωB97M-V": {"on_each_member's_sign": {"agree": 2, "disagree": 0}, "on_each_pair's_order": {"agree": 0, "disagree": 0, "too_close_to_tell": 1}, "mean_difference": 1.65, "mean_absolute_difference_as_percent_of_the_mean_size": 1.1, "mean_absolute_difference_in_changes_between_members_as_percent_of_their_mean_size": null}, "r²SCAN-D4 against ωB97M-V": {"on_each_member's_sign": {"agree": 2, "disagree": 0}, "on_each_pair's_order": {"agree": 0, "disagree": 0, "too_close_to_tell": 1}, "mean_difference": -11.6, "mean_absolute_difference_as_percent_of_the_mean_size": 7.7, "mean_absolute_difference_in_changes_between_members_as_percent_of_their_mean_size": null}, "LC-ωPBE-D3(BJ) against ωB97M-V": {"on_each_member's_sign": {"agree": 2, "disagree": 0}, "on_each_pair's_order": {"agree": 0, "disagree": 0, "too_close_to_tell": 1}, "mean_difference": 3.6, "mean_absolute_difference_as_percent_of_the_mean_size": 2.4, "mean_absolute_difference_in_changes_between_members_as_percent_of_their_mean_size": null}, "ωB97M-V in C-PCM against ωB97M-V": {"on_each_member's_sign": {"agree": 2, "disagree": 0}, "on_each_pair's_order": {"agree": 0, "disagree": 0, "too_close_to_tell": 1}, "mean_difference": 14.7, "mean_absolute_difference_as_percent_of_the_mean_size": 9.7, "mean_absolute_difference_in_changes_between_members_as_percent_of_their_mean_size": null}}}]}